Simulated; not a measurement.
{"reaction": "WH3(O)F + AlH3 → WH4(O) + AlH2F", "what": "Exchange of ligands in the gas: F on W changes places with H on the Al of AlH3.", "about": "One reaction of two uncharged molecules in the gas. The first is a precursor for atomic layer or chemical vapour deposition, a fragment of one or the product of its earlier exchanges, and the other a co-reactant, etchant, by-product or radical that it may meet. Such reactions run where doses overlap, and are only analogues of those on a surface. The reaction was listed by rule, so the same pair may react faster in another way, and its molecules may never have been made. Each is taken as a monomer, though some, such as BH3 and many of Al's, dimerise. Formulas show which atoms are joined, and no multiple bonds.", "method": {"program": "PySCF 2.15.1, in Gaussian basis sets with density fitting. Elements beyond Kr have scalar-relativistic core potentials, and lighter ones no relativity.", "search": "The learned potential OrbMol-v2 searched each molecule's shapes, conformers and spins. It sought the path from random guesses with the bonds half made, and by drawing the free molecules together, and followed each saddle down on both sides. Isomers of one complex are taken to interconvert freely.", "structures": "The lowest few forms of each molecule and the lowest path's saddles were relaxed in ωB97X-D3(BJ), in def2-TZVP with def2-SVP on C and H. So were that path's intermediates, and the reactants' complex and the deepest one where the potential binds them by over 34 kJ/mol, in one whole spin. That functional also gave the harmonic vibrations (by finite differences), the dipoles, the Mayer bond orders and the Hirshfeld charges, whose free atoms are spherical, spin-restricted Hartree–Fock ones. A structure that is marked as repeated is ωB97X-V's instead, as are its vibrations.", "energies": "Single points on those structures in def2-TZVPD, with no counterpoise correction. ωB97M-V is the main method, and each molecule has the spin that is lowest in it. Open shells are unrestricted, and so is a singlet saddle, pair's complex or molecule with a partly filled d shell, where ωB97X-D3(BJ) finds that lower. Those states were tested for stability only in that functional, from which the others start. The d⁰ molecules of Cr, Ru and Os were tested too, unless a doubt says otherwise, but are taken as open shells only where all four functionals prefer that by 8 kJ/mol or more, since exact exchange favours it. Other singlet molecules are restricted and untested. r²SCAN has no exact exchange, and usually puts barriers too low. Spin–orbit coupling is left out, but for the levels of free O, OH and halogen atoms, which are from separate first-order PBE0 runs in our DFT code.", "CCSD(T)": "On restricted Hartree–Fock orbitals with a frozen core, in def2-TZVPP, plus MP2's change on going to def2-QZVPP. It isn't extrapolated to a complete basis. Transition metals' outer s and p shells, and the d shells of Ga to Br and In to I, are correlated in these valence bases with no counterpoise correction, which overbinds their saddles and complexes (by up to 26 kJ/mol, or 39%, in a few tests in MP2).", "thermal_terms": "Ideal gases at 1 bar, of rigid rotors with unscaled harmonic vibrations, each in one conformer. The entropy of modes under about 100 cm⁻¹ is damped by Grimme's formula. All the methods share these terms.", "rates": "Transition-state theory from the free reactants over each saddle, with Eckart's tunnelling. That is in series with their meeting, as hard spheres 5 Å across, and with the products' parting, by detailed balance with such a meeting (or for a single product, with its falling apart at kT/h). They're forward rates, in the limit of high pressure, with any complex in a steady state. An error of 10 kJ/mol changes one eightfold at 300 °C. The shared entropies' error can be tenfold too, and isn't in the spread."}, "known_errors": ["Against measurements on small molecules, ωB97M-V missed three of our five marks. Its reaction enthalpies are off by 7 kJ/mol on average (8%) in 27 cases with no transition metal, which passed, and by 20 (24%) in 14 with one, which missed. Its 16 rates of abstraction are off threefold on average, which passed. Its 12 other rates are off twentyfold, and their changes between like cases by 106%, which missed. The worst are its only two of transition metals: Ti(NMe2)4 with NH3 is ten million times too slow, for no known reason, and Fe(CO)4 with H2, which changes spin, 20,000 times too fast. Its 20 activation energies are off by 7 kJ/mol (42%), which missed. In that order CCSD(T), which lacks that Ti case, is off by 6%, 16%, elevenfold, eightfold and 21%. Four more cases have no calculated rate. Nearly all the rates are of silanes and germanes, and none is of Mo, W, Ru, Rh or Ir, nor of an exchange between centres, a silylation, an addition to an oxo or a transfer of O.", "In 47 random cases with a rate, most of them small, a separate search from other random starts gave one over ten times higher in 1 (2%), by 300,000 times, and over ten times lower in 2.", "DFT refines only the potential's lowest saddle for a stage, unless that fails. "], "molecules": {"WH3(O)F": {"spin": "singlet", "reacting_bonds": ["W–F 1.87 Å, order 0.95"], "charges_e": ["W +0.67"], "dipole_D": 1.24, "symmetry_number": 1}, "AlH3": {"spin": "singlet", "reacting_bonds": ["Al–H 1.59 Å, order 0.95"], "charges_e": ["Al +0.49"], "dipole_D": 0.0, "symmetry_number": 6}, "WH4(O)": {"spin": "singlet", "reacting_bonds": ["W–H 1.78 Å, order 0.95"], "charges_e": ["W +0.59"], "dipole_D": 1.81, "symmetry_number": 1}, "AlH2F": {"spin": "singlet", "reacting_bonds": ["Al–F 1.66 Å, order 1.08"], "charges_e": ["Al +0.61"], "dipole_D": 1.37, "symmetry_number": 2}}, "reaction_enthalpy_at_298_K_kJ_mol": {"ωB97M-V": 9.0, "PW6B95-D3(BJ)": 10.0, "PBE0-D3(BJ)": 12.1, "r²SCAN-D4": 15.3, "CCSD(T)": 5.8, "range": "9.5 kJ/mol, 91% of their mean size", "signs": "agree"}, "of_which_zero_point_kJ_mol": 0.3, "reaction_entropy_at_298_K_J_mol_K": 17.5, "ωB97M-V_reaction_free_energy_at_1_bar_kJ_mol": {"100 °C": 2.4, "200 °C": 0.7, "300 °C": -1.0, "400 °C": -2.7}, "paths": [{"whole_spin": "singlet", "tries": 64, "path": "The lowest found. A lower one may exist.", "stages": [{"no_barrier": "On the potential the free reactants can fall together into the products' complex with no barrier. ωB97X-D3(BJ) single points at 17 places on that approach, from +1 to -179 kJ/mol over those molecules in their lowest spins, show none over 4 kJ/mol, though one between two of them wouldn't show, and that functional and basis tend to bind more than ωB97M-V does."}], "lowest_complexes_found": [{"what": "the products' complex", "enthalpy_over_the_free_reactants_at_298_K_kJ_mol": {"ωB97M-V": -186.7, "PW6B95-D3(BJ)": -182.7, "PBE0-D3(BJ)": -184.2, "r²SCAN-D4": -182.1, "range": "4.6 kJ/mol, 3% of their mean size", "signs": "agree"}, "entropy_at_298_K_J_mol_K": -152.1, "parting": ["W–F 3.72 Å, order 0.00", "Al–H 3.33 Å, order 0.00"], "forming": ["W–H 1.70 Å, order 0.96", "Al–F 1.65 Å, order 1.10"], "other_bonds_between_the_two": ["W–Al 2.73 Å, order 0.24", "W–H 1.81 Å, order 0.63", "O–Al 1.85 Å, order 0.73"], "charge_on_the_first_reactants_atoms_e": -0.29}]}], "rates": {"no_saddle": "The methods enter only by the reaction's free energy, so their agreement says nothing of the rate's error.", "°C": [100, 200, 300, 400], "log10_rate_constant_cm3_per_molecule_and_s": {"ωB97M-V": [-9.9, -9.7, -9.6, -9.5], "PW6B95-D3(BJ)": [-10.0, -9.8, -9.6, -9.5], "PBE0-D3(BJ)": [-10.3, -9.9, -9.7, -9.6], "r²SCAN-D4": [-10.7, -10.2, -10.0, -9.8], "CCSD(T)": [-9.7, -9.5, -9.5, -9.4], "range": [1.0, 0.7, 0.5, 0.4]}, "ωB97M-V_log10_chance_per_collision": [-0.6, -0.4, -0.3, -0.2], "ωB97M-V_limited_at_300_°C_by": "the reactants' meeting, so this is only a ceiling, and the need to line up can make the real rate far lower"}, "doubts": ["Some of these results are doubtful; see the notes after them."], "notes_on_the_results": {"doubts": ["At 100 °C and 1 bar a complex's free energy in ωB97M-V is 130 kJ/mol under both the free reactants' and the products'. So once collisions have cooled it the pair can be held there, and the products may come far more slowly than this rate, which counts only free reactants."]}, "run_times": ["search over shapes, conformers and spins, with the learned potential OrbMol-v2, 4 runs (4 to 6 atoms): 10 to 17 s each on 4 vCPUs (AMD EPYC, Intel Xeon).", "ωB97X-D3(BJ) relaxations and vibrations, and single points in four functionals, in PySCF, 4 runs (4 to 6 atoms): 15 to 103 s each on 4 vCPUs (AMD EPYC).", "search for forms with the ligands in other places, with the learned potential OrbMol-v2, 2 runs (6 atoms): 28 to 30 s each on 4 vCPUs (AMD EPYC).", "ωB97X-D3(BJ) relaxations and vibrations, and single points in four functionals, in PySCF, 2 runs (6 atoms): 46 to 107 s each on 8 vCPUs (AMD EPYC).", "search for a reaction's path, with the learned potential OrbMol-v2 (10 atoms): 209 s on 16 vCPUs (AMD EPYC).", "ωB97X-D3(BJ) single points along a path, in PySCF (10 atoms): 86 s on 8 vCPUs (AMD EPYC).", "ωB97X-D3(BJ) relaxation of a complex, its vibrations, and single points in four functionals, in PySCF, 2 runs (10 atoms): 299 to 317 s each on 8 vCPUs (AMD EPYC, Intel Xeon).", "ωB97X-V relaxation of a complex, its vibrations, and single points in four functionals, in PySCF (10 atoms): 806 s on 16 vCPUs (AMD EPYC).", "CCSD(T) in a triple-zeta basis, and MP2 in that and a quadruple-zeta one, in PySCF, 4 runs (4 to 6 atoms): 7 to 126 s each on 4 vCPUs (AMD EPYC)."]}